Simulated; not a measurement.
{"formula": "Fr3BeCl5", "space_group": "I4/mcm", "property": "orbital make-up of the electronic states", "method": {"name": "r²SCAN+rVV10, with Löwdin's projections of the states", "program": "our DFT code", "known_error": "In our tests on 61 crystals, our DFT code and VASP agreed within 0.05 eV on a centre and 1 point on a share nine times in ten, but another choice of orbitals often changes a share by 10 to 60% of itself, and typically moves a centre by 0.1 eV, or by 0.3 for an early metal's d and 0.7 for a metal's p."}, "notes": ["Our DFT code projects the states on free atoms' orbitals, made orthogonal by Löwdin's method, and our own script averages over energy, so counts and shares are approximate.", "A shell's centre is the mean energy of the middle 80% of its filled states, over all its element's atoms, and its marks are the means around their 10% and 90% points. Its count includes its share of the bonds, so a formally empty shell has one too.", "Energies are from the valence-band top, and states are counted down to −17 eV. A shell may have gaps between its marks, so its centre is a mean and needn't be a level. Weight in a distant band can pull a mark far out, and the centre too.", "The shares of the highest filled and the lowest empty state are means over any states that are degenerate with them. Those within 0.3 eV can differ, since a flatter band nearby can outweigh that state.", "The values leave out spin–orbit coupling.", "The remaining notes are on the crystal's structure and ground state.", "Nearly all the compounds of Fr from which the hull is built are copies of like elements' compounds, so a missing competing phase is likelier than usual.", "The gap of a halide in r²SCAN+rVV10 is typically 25 to 35% too narrow, by our tests."], "caution": "Some of these results are doubtful; see the notes after them.", "values": {"filled_shells": {"Cl 3p": {"electrons_per_atom": 5.6, "centre_eV": -1.18, "lower_mark_eV": -3.1, "upper_mark_eV": -0.3}}, "shares_within_0.3_eV_of_the_valence_band_top_percent": {"Cl 3p": 93, "the rest": 7}, "shares_within_0.3_eV_of_the_conduction_band_bottom_percent": {"Cl 3p": 1, "the rest": 99}, "shares_of_the_highest_filled_state_percent": {"Cl 3p": 92, "the rest": 8}, "shares_of_the_lowest_empty_state_percent": {"the rest": 100}}, "structure": {"cell": {"a": 9.252, "c": 14.018}, "sites": [["Fr", "4a", 0, 0, 0.25], ["Fr", "8h", 0.1678, 0.6678, 0], ["Be", "4b", 0, 0.5, 0.25], ["Cl", "4c", 0, 0, 0], ["Cl", "16l", 0.128, 0.628, 0.3327]], "relaxed_in": "r²SCAN+rVV10", "starting_structure": "a guess, made by putting other elements into another crystal's structure, with its cell estimated from like compounds, by learned potentials and a fit to DFT's volumes"}, "ground_state": {"method": "r²SCAN+rVV10", "program": "our DFT code", "energy_above_hull_meV_per_atom": 5, "magnetic_order": "none"}, "notes_on_the_results": {"notes": ["The rest of the states lies in shells that aren't named, such as most elements' outer s, or in no orbital, as between the atoms. At the conduction-band bottom it is so large that the named shells are a poor description. Most metals' empty p shells aren't projected on, so their neighbours' counts and shares take in part of that weight."]}, "run_times": {"this_property": ["Our DFT code, r²SCAN+rVV10 single point with density of states (18 atoms, 4×4×4 k-mesh, 8×8×8 k-mesh for the density of states): 55 s on 16 vCPUs (Intel Xeon)."]}}